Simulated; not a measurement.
{"series": "Adsorption of ZnEt2 on hydroxylated amorphous oxides, beyond DFT", "what_changes": "the oxide", "about": "These values are gathered from the members' own records, and the series may have further members that aren't given here. A pair of members is compared in the methods that have both. The methods disagree on it if two put it in opposite orders, each by more than any stated margin, and it's otherwise too close to tell if one is within that margin. Signs are counted likewise. A percentage is null where the mean size is within the margin. Agreement between methods doesn't show that they're right.", "quantities": [{"quantity": "adsorption energy, in eV", "methods_and_checks": ["Plane-wave PAW DFT, with one adsorbate in a periodic slab's cell. A learned potential proposed the poses, r²SCAN+rVV10 relaxed the best, and the other functionals took its lowest structure, which they relaxed again on metals and left as it was elsewhere, so another form may be lower in them. Each value is for the lowest structure found in which the adsorbate stays whole, counted from the clean slab and the free adsorbate, and is negative for binding. A member that reacted in every start, or in effect in its lowest structure, is missing. Reactions weren't searched for and no barrier was calculated, so a member with no remark on a lower product may be only metastable too. Members can also differ in their cell, as each one's coverage shows, and unlike surfaces in their slab's thickness and in how fully they're ended. The methods beyond DFT are single points on r²SCAN+rVV10's structures. The RPA takes the whole slab and PBEsol's orbitals, and rSE adds renormalised single excitations. A CCSD(T)-corrected value is RPA+rSE's on the slab, or failing that r²SCAN+rVV10's, plus CCSD(T)'s difference from it on a capped cluster."], "members": [{"member": "amorphous Al₂O₃ with 7.2 OH per nm²", "note": "0.5 per nm²; Zn partly bonded to the surface's O at 2.32 Å; counted from a metastable form of the clean slab; the search also met a lower product of a reaction, at -1.45 eV in r²SCAN+rVV10; in r²SCAN+rVV10 its class is unchecked against measurements; in RPA+rSE its class is unchecked against measurements", "RPA+rSE": -1.04, "RPA": -0.71, "r²SCAN+rVV10": -1.1, "rev-vdW-DF2": -0.81, "RPBE-D3": -0.97, "HSE06-D3": -1.13, "ωB97M-V": -1.12}, {"member": "amorphous HfO₂ with 6.7 OH per nm²", "note": "0.8 per nm²; Zn partly bonded to the surface's Hf at 3.29 Å, reaching below the outermost atoms; in r²SCAN+rVV10 its class is unchecked against measurements; in RPA+rSE its class is unchecked against measurements", "RPA+rSE": -1.02, "RPA": -0.7, "r²SCAN+rVV10": -1.07, "rev-vdW-DF2": -0.75, "RPBE-D3": -0.91, "HSE06-D3": -1.16, "ωB97M-V": -1.09}], "agreement": {"margin": 0.05, "all methods": {"on_each_member's_sign": {"agree": 2, "disagree": 0}, "on_each_pair's_order": {"agree": 0, "disagree": 0, "too_close_to_tell": 1}}, "RPA against RPA+rSE": {"on_each_member's_sign": {"agree": 2, "disagree": 0}, "on_each_pair's_order": {"agree": 0, "disagree": 0, "too_close_to_tell": 1}, "mean_difference": 0.325, "mean_absolute_difference_as_percent_of_the_mean_size": 31.6, "mean_absolute_difference_in_changes_between_members_as_percent_of_their_mean_size": null}, "r²SCAN+rVV10 against RPA+rSE": {"on_each_member's_sign": {"agree": 2, "disagree": 0}, "on_each_pair's_order": {"agree": 0, "disagree": 0, "too_close_to_tell": 1}, "mean_difference": -0.055, "mean_absolute_difference_as_percent_of_the_mean_size": 5.3, "mean_absolute_difference_in_changes_between_members_as_percent_of_their_mean_size": null}, "rev-vdW-DF2 against RPA+rSE": {"on_each_member's_sign": {"agree": 2, "disagree": 0}, "on_each_pair's_order": {"agree": 0, "disagree": 0, "too_close_to_tell": 1}, "mean_difference": 0.25, "mean_absolute_difference_as_percent_of_the_mean_size": 24.3, "mean_absolute_difference_in_changes_between_members_as_percent_of_their_mean_size": null}, "RPBE-D3 against RPA+rSE": {"on_each_member's_sign": {"agree": 2, "disagree": 0}, "on_each_pair's_order": {"agree": 0, "disagree": 0, "too_close_to_tell": 1}, "mean_difference": 0.09, "mean_absolute_difference_as_percent_of_the_mean_size": 8.7, "mean_absolute_difference_in_changes_between_members_as_percent_of_their_mean_size": null}, "HSE06-D3 against RPA+rSE": {"on_each_member's_sign": {"agree": 2, "disagree": 0}, "on_each_pair's_order": {"agree": 0, "disagree": 0, "too_close_to_tell": 1}, "mean_difference": -0.115, "mean_absolute_difference_as_percent_of_the_mean_size": 11.2, "mean_absolute_difference_in_changes_between_members_as_percent_of_their_mean_size": null}, "ωB97M-V against RPA+rSE": {"on_each_member's_sign": {"agree": 2, "disagree": 0}, "on_each_pair's_order": {"agree": 0, "disagree": 0, "too_close_to_tell": 1}, "mean_difference": -0.075, "mean_absolute_difference_as_percent_of_the_mean_size": 7.3, "mean_absolute_difference_in_changes_between_members_as_percent_of_their_mean_size": null}}}]}